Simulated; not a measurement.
{"material": "CaNi2Si2", "structure_type": "space group I4/mmm", "space_group": "I4/mmm (139)", "method": "Plane-wave PAW DFT, on a perfect, fully ordered crystal. r²SCAN, PBEsol and RPBE each relaxed it at 0 K within its space group, and searched its primitive cell for a lower electronic or magnetic state. Each keeps its own lattice. The main method is r²SCAN, whose lattice and moments any further method takes, with no such search. Spin–orbit coupling is left out unless it's named. The values are thermal means at 295 K over the interpolated bands' Fermi surface, of both spins. ρλ is the resistivity times the mean free path if every state has the same path, and at equal specularity and reflection a lower one usually means that walls and grain boundaries cost less. Its mean is that of the mean conductivity. The ballistic conductance is per area of the named plane. Sheets are counted in the double-zone scheme where the space group sticks bands together. A separate HSE06 run did search for a lower state, and the doubts give its result. These values have no lab check of their own.", "conventional_cell_by_method": {"r²SCAN": {"a_A": 3.9611, "c_A": 9.6457}, "PBEsol": {"a_A": 3.939, "c_A": 9.5932}, "RPBE": {"a_A": 4.0336, "c_A": 9.7532}}, "primitive_cell_in_r²SCAN": {"vectors_A": [[-1.9805, 1.9805, 4.8228], [1.9805, -1.9805, 4.8228], [1.9805, 1.9805, -4.8228]], "fractional_sites": [["Ca", 0.0, 0.0, 0.0], ["Ni", 0.75, 0.25, 0.5], ["Ni", 0.25, 0.75, 0.5], ["Si", 0.3691, 0.3691, 0.0], ["Si", 0.6309, 0.6309, 0.0]]}, "doubts": ["Some of these results are doubtful; see the notes after them."], "by_method": {"r²SCAN": {"rho_lambda_1e-16_ohm_m2": {"along a": 8.73, "along c": 11.3, "mean": 9.45}, "ballistic_conductance_1e15_S_m2": {"(001)": 0.643, "(100)": 0.831, "(110)": 0.797, "(101)": 0.829, "(111)": 0.809, "mean over all planes": 0.793}, "area_of_both_spins_per_A2": 32.3, "mean_speed_1e5_m_s": 5.85, "states_per_eV_and_atom": 0.542}, "PBEsol": {"rho_lambda_1e-16_ohm_m2": {"along a": 8.67, "along c": 11.1, "mean": 9.34}, "ballistic_conductance_1e15_S_m2": {"(001)": 0.654, "(100)": 0.838, "(110)": 0.805, "(101)": 0.836, "(111)": 0.817, "mean over all planes": 0.803}, "area_of_both_spins_per_A2": 32.7, "mean_speed_1e5_m_s": 5.61, "states_per_eV_and_atom": 0.564}, "RPBE": {"rho_lambda_1e-16_ohm_m2": {"along a": 9.1, "along c": 11.3, "mean": 9.73}, "ballistic_conductance_1e15_S_m2": {"(001)": 0.643, "(100)": 0.8, "(110)": 0.771, "(101)": 0.8, "(111)": 0.784, "mean over all planes": 0.77}, "area_of_both_spins_per_A2": 31.4, "mean_speed_1e5_m_s": 5.43, "states_per_eV_and_atom": 0.595}, "r²SCAN with spin–orbit coupling": {"rho_lambda_1e-16_ohm_m2": {"along a": 8.8, "along c": 11.4, "mean": 9.52}, "ballistic_conductance_1e15_S_m2": {"(001)": 0.638, "(100)": 0.824, "(110)": 0.792, "(101)": 0.823, "(111)": 0.804, "mean over all planes": 0.788}, "area_of_both_spins_per_A2": 32.1, "mean_speed_1e5_m_s": 5.82, "states_per_eV_and_atom": 0.541}, "LAK": {"rho_lambda_1e-16_ohm_m2": {"along a": 8.74, "along c": 11.5, "mean": 9.49}, "ballistic_conductance_1e15_S_m2": {"(001)": 0.634, "(100)": 0.831, "(110)": 0.795, "(101)": 0.828, "(111)": 0.806, "mean over all planes": 0.79}, "area_of_both_spins_per_A2": 32.2, "mean_speed_1e5_m_s": 5.75, "states_per_eV_and_atom": 0.549}, "TASK": {"rho_lambda_1e-16_ohm_m2": {"along a": 8.72, "along c": 11.5, "mean": 9.49}, "ballistic_conductance_1e15_S_m2": {"(001)": 0.635, "(100)": 0.832, "(110)": 0.796, "(101)": 0.828, "(111)": 0.807, "mean over all planes": 0.79}, "area_of_both_spins_per_A2": 32.2, "mean_speed_1e5_m_s": 6.23, "states_per_eV_and_atom": 0.506}, "HSE06": {"rho_lambda_1e-16_ohm_m2": {"along a": 8.83, "along c": 10.7, "mean": 9.38}, "ballistic_conductance_1e15_S_m2": {"(001)": 0.677, "(100)": 0.831, "(110)": 0.794, "(101)": 0.832, "(111)": 0.806, "mean over all planes": 0.8}, "area_of_both_spins_per_A2": 32.6, "mean_speed_1e5_m_s": 7.45, "states_per_eV_and_atom": 0.426}}, "mean_rho_lambda": {"range_across_methods_as_percent_of_their_mean": 4.1, "over_copper's_in_the_same_functional": {"r²SCAN": 1.44, "PBEsol": 1.43, "RPBE": 1.41, "r²SCAN with spin–orbit coupling": 1.45, "LAK": 1.44, "TASK": 1.44, "HSE06": 1.42}}, "sheets_in_r²SCAN_at_0_K_with_at_least_1_percent_of_the_area": [{"copies": 1, "form": "open", "percent_of_the_area": 48.0, "mean_speed_1e5_m_s": 6.02}, {"copies": 1, "form": "open", "percent_of_the_area": 30.0, "mean_speed_1e5_m_s": 5.73}, {"copies": 1, "form": "open", "percent_of_the_area": 15.0, "mean_speed_1e5_m_s": 5.35}, {"copies": 4, "form": "closed, around holes", "percent_of_the_area": 6.6, "mean_speed_1e5_m_s": 6.08}], "percent_of_the_projected_states_within_0.1_eV_of_the_Fermi_level_in_r²SCAN": {"Ca s": 1, "Ca p": 1, "Ca d": 6, "Ni s": 3, "Ni p": 3, "Ni d": 47, "Si s": 3, "Si p": 35, "Si d": 1}, "notes_on_the_results": {"doubts": ["In HSE06 the program warned of a possible lower state, with a gap or unpaired spins, though true metals can get that warning too. A search of the primitive cell found one 36 meV an atom lower, with moments of up to 0.61 µB. All other HSE06 values here are of the higher state. In HSE06 the lower one's mean ρλ is 12.6e-16 Ω m², or 1.34 times the higher one's. Hybrids tend to overstate metals' magnetism, and no finer mesh was tried, so the real crystal may have no such state."]}, "run_times": ["r²SCAN relaxation of the crystal, with a search for lower electronic states, in the DFT code (5 atoms): 514 s on 32 vCPUs (AMD EPYC).", "PBEsol relaxation of the crystal, with a search for lower electronic states, in the DFT code (5 atoms): 306 s on 32 vCPUs (AMD EPYC 9755).", "RPBE relaxation of the crystal, with a search for lower electronic states, in the DFT code (5 atoms): 271 s on 32 vCPUs (Intel Xeon).", "r²SCAN Fermi surface, in the DFT code (5 atoms): 43 s on 16 vCPUs (Intel Xeon 6975P-C).", "PBEsol Fermi surface, in the DFT code (5 atoms): 12 s on 16 vCPUs (AMD EPYC).", "RPBE Fermi surface, in the DFT code (5 atoms): 17 s on 16 vCPUs (Intel Xeon 6975P-C).", "r²SCAN with spin–orbit coupling Fermi surface, in the DFT code (5 atoms): 63 s on 16 vCPUs (Intel Xeon).", "LAK Fermi surface, in the DFT code (5 atoms): 49 s on 16 vCPUs (Intel Xeon).", "TASK Fermi surface, in the DFT code (5 atoms): 26 s on 16 vCPUs (Intel Xeon).", "HSE06 Fermi surface, in the DFT code (5 atoms): 101 s on 16 vCPUs (Intel Xeon).", "HSE06 Fermi surface after a search for lower electronic states, in the DFT code (5 atoms): 688 s on 16 vCPUs (AMD EPYC)."]}